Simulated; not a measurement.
{"film": "amorphous In–Zn oxide (In:Zn = 1:2)", "defect": "an added N₂ molecule", "series": "N₂ molecules in amorphous In–Zn oxide (In:Zn = 1:2), from site to site", "method": "Plane-wave PAW DFT in our DFT code, at the one k-point (¼, ¼, ¼) and at the film's own fixed lattice. r²SCAN found the structures, with the middle of a smooth cutoff at 330 eV in the searches and then at 540 eV. HSE06, DD-PBE0 and HISS are single points at those structures, at 510 eV. DD-PBE0 has 1/ε∞ = 0.249 of exact exchange, by the film's calculated ε∞, and HISS is a double range-separated hybrid. An even number of electrons was relaxed without spin, and then tested for a lower magnetic state in r²SCAN, but not in the hybrids. \"HSE06, relaxed\" is no single point, but has each structure converged again in HSE06. At each charge DFT relaxed starting structures about the site. Where a first round of those gave a form of the wanted sort, with an even number of electrons, a learned potential proposed more. The lowest form of that sort was taken, which needn't be the lowest in the cell. Where hops were searched, it then settled, step by step, into any lower minimum that it reaches with its charge kept, either over less than 0.2 eV or, if that minimum is no hop away, by a way no higher than its lowest hop. The film wasn't annealed about it. Only whole, neutral N₂ was searched. The first starts lay within about 3.5 Å of the chosen O, and were followed wherever they relaxed to. No dispersion correction was added, which would lower a molecule's energy in the film. Its turning and rattling are treated as harmonic vibrations, which is crude in a wide void. A formation energy counts from the free molecule at rest. The edges are from a 2×2×2 mesh through Γ. Electrons that spread over more than a quarter of the atoms are the band's, and give no value. Atoms' charges and spins, lengths and harmonic wavenumbers are r²SCAN's, the last with all but the defect's own atoms held. A free energy adds the ideal gases, those atoms' modes and an O₂'s spin states, less the chosen O's three modes for each O of the film that those atoms include or replace, and no other change in the film's vibrations or edges. To see whether the glass itself had relaxed, each of r²SCAN's forms was undone and relaxed, which can miss a gain. A form one hop away wasn't, and may include one. It's the end of a hop that was recorded, and others may end lower. In, Ga and Zn count as bonded to O, F or N within 2.65, 2.35 and 2.5 Å, and to Cl within 0.35 more. Two anions are bonded within 2.1 Å, or 2.3 with Cl. A metal's count of O leaves out an added O₂. Its bond to O is broken or made if it passes that length by 0.15 Å on both sides. Coordinates are in Å from the middle of the defect's anions, or from the O that has most of a lone hole, as are a form's distances to the chosen site and to other forms. The film's change leaves out any atom that is added or taken out, with its bonds.", "film's_making": "The film is modelled by 7 cubic, periodic and stoichiometric cells of 156 atoms, with no surface and no hydrogen of their own. A learned potential cooled each from a melt, at 10 K/ps from 1,900 to 700 K, at no pressure. 1 more of this film's cells was dropped for beginning to crystallise. r²SCAN relaxed the cells to zero pressure, though a cube keeps a shear stress of about 1 GPa, and aged them: it put a vacancy (neutral, and +2) or a proton at each O, or a hydride beside each metal atom, relaxed, undid that and relaxed again, and kept any form that was over 0.04 eV lower with no O–O or metal–metal bond. A wider search can still find lower ones. A sputtered or ALD film isn't made so, and its structure may differ.", "known_errors": "At 30 sites of ten such defects in three compositions, r²SCAN's search was repeated with up to twice the starts and other random shakes. Of their 55 forms, 51 kept their energy within 0.05 eV. The other four differed by 0.3 to 0.5 eV (20 to 35% of r²SCAN's mean gap), two each way, so a search can miss a lower form. In cells four times as large, relaxed again in r²SCAN at the lower cutoff and with no new search, 55 formation energies moved by 0.13 eV, and 39 levels by 0.12 (root mean squares; both about 9% of that gap). Those of charged added O, of two holes and of two trapped electrons moved by up to 0.5. At the same structures, 16 r²SCAN levels differed in VASP by 0.04 eV, and 47 formation energies by 0.08 (root mean squares; 3 and 6% of that gap).", "lab_check": "No energy or level of this defect in an amorphous film was compared with a measurement, so those and their trends with composition are unchecked.", "cell": {"atoms": "In24 Zn48 O84", "side_Å": 12.44, "film's_density_g/cm³": 6.17}, "site": "cell 3, site 130, an O that was chosen beside its cell's widest void", "cell's_gap_eV": {"r²SCAN": 0.9, "HSE06": 1.99, "DD-PBE0": 2.67, "HISS": 2.89, "HSE06, relaxed": 2.07}, "charges": [{"charge": "0", "starting_structures": "27", "it_is": "an N₂ molecule", "bonds": ["N–N at 1.095 Å"], "its_anions": [{"atom": "N", "its_metals_(and_how_many_O_each_has)": "Zn at 2.07 Å (3 O)", "Bader_charge_e": -0.09}, {"atom": "N", "its_metals_(and_how_many_O_each_has)": "In at 2.62 Å (6 O)", "Bader_charge_e": -0.03}], "from_the_chosen_site_Å": 2.78, "film's_change": {"furthest_move": "Zn by 0.45 Å", "bonds_broken": "1 Zn–O"}, "atoms_within_3.5_Å_xyz": "N -0.34 -0.38 -0.20; N 0.34 0.38 0.20; Zn -2.20 -0.88 -0.97; Zn 1.60 -2.00 0.92; O 0.94 1.47 -2.12; O -1.51 -1.52 1.78; O 2.62 -0.91 -0.41; O -0.51 2.10 1.96; Zn 2.55 0.92 -1.12; O 1.39 -0.78 2.48; O -3.03 0.34 0.26; In 1.60 1.43 2.24; O -1.74 -0.04 -2.66; Zn -0.29 2.79 -1.51; O 0.13 -3.21 0.00; O 2.58 2.23 0.42; Zn 0.04 0.43 -3.47", "its_own_atoms'_wavenumbers_cm⁻¹": [2365, 309, 268, 230, 185, 164], "formation_energy_eV": {"r²SCAN": 1.05, "HSE06": 1.49, "DD-PBE0": 1.46, "HISS": 1.3, "HSE06, relaxed": 1.49}, "to_add_for_a_free_energy_eV": {"against": "1 bar of N₂", "100 °C": 0.63}}], "note_on_the_runs": "A run of rough relaxations has up to four, with the time of all and the steps of the longest.", "run_times": ["rough r²SCAN relaxations of a search, in our DFT code, 8 runs (156 to 158 atoms): 77 to 711 s each on 4 vCPUs (AMD EPYC).", "relaxations with a learned potential, and not DFT (158 atoms): 8 s on one shared H100.", "r²SCAN relaxation and single point, in our DFT code, 2 runs (156 to 158 atoms): 125 to 414 s each on 8 vCPUs (AMD EPYC, Intel Xeon).", "single points in HSE06, DD-PBE0, HISS, with the search for lower states, in our DFT code (158 atoms): 58 s on one H100.", "HSE06 relaxation and single point, in our DFT code (158 atoms): 27 s on one H100.", "r²SCAN force constants by finite differences, in our DFT code, 2 runs (156 to 158 atoms): 210 to 306 s each on 8 vCPUs (AMD EPYC).", "the molecule N₂ in each method, with its modes, in our DFT code (2 atoms): 270 s on 8 vCPUs (AMD EPYC).", "rough r²SCAN relaxations of a search, in our DFT code (156 atoms): 36 s on 8 vCPUs (AMD EPYC).", "single points in HSE06, DD-PBE0, HISS, with the search for lower states, in our DFT code (156 atoms): 35 s on one H200.", "HSE06 relaxation and single point, in our DFT code (156 atoms): 18 s on one H200.", "single points in r²SCAN, HSE06, DD-PBE0, HISS, with the search for lower states, in our DFT code (156 atoms): 93 s on one H200.", "single points in HSE06, with the search for lower states, in our DFT code (156 atoms): 37 s on one H200."]}